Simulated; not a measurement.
{"series": "Substitutional Ni at the 1/2⟨111⟩ 71° mixed dislocation in bcc elements", "what_changes": "the host", "about": "These values are gathered from the members' own records, and the series may have further members that aren't given here. A pair of members is compared in the methods that have both. The methods disagree on it if two put it in opposite orders, each by more than any stated margin, and it's otherwise too close to tell if one is within that margin. Signs are counted likewise. A percentage is null where the mean size is within the margin. Agreement between methods doesn't show that they're right.", "quantities": [{"quantity": "the binding energy at the best place found, in eV (positive for attraction)", "methods_and_checks": ["Plane-wave PAW DFT, on periodic arrays of dislocations 1 to 4 nm apart. PBEsol relaxed the structures, or RPBE those of Fe, Co and Ni, and the other methods are single points. This kind of calculation narrowly missed its check against measurements. r²SCAN gave 9 of 13 bindings within a factor of 1.5 (median error 18%), while H in Al, N in Fe, O in Ta and Ag in Al were 36 to 70% too weak. Differences between like cases had 13 of 16 signs right, but a median error of 53%, where 50% was allowed. That covers only the hosts Al, Fe, Ni, Cu, Ag, Ta and W."], "members": [{"member": "Mo", "PBEsol": 1.35, "r²SCAN": 1.42, "RPBE": 1.23}, {"member": "Ta", "PBEsol": 0.95, "r²SCAN": 1.04, "RPBE": 0.92}, {"member": "W", "PBEsol": 1.65, "r²SCAN": 1.66, "RPBE": 1.46}], "agreement": {"margin": 0.03, "all methods": {"on_each_member's_sign": {"agree": 3, "disagree": 0}, "on_each_pair's_order": {"agree": 3, "disagree": 0}}, "r²SCAN against PBEsol": {"on_each_member's_sign": {"agree": 3, "disagree": 0}, "on_each_pair's_order": {"agree": 3, "disagree": 0}, "mean_difference": 0.0567, "mean_absolute_difference_as_percent_of_the_mean_size": 4.3, "mean_absolute_difference_in_changes_between_members_as_percent_of_their_mean_size": 11.4}, "RPBE against PBEsol": {"on_each_member's_sign": {"agree": 3, "disagree": 0}, "on_each_pair's_order": {"agree": 3, "disagree": 0}, "mean_difference": -0.113, "mean_absolute_difference_as_percent_of_the_mean_size": 8.6, "mean_absolute_difference_in_changes_between_members_as_percent_of_their_mean_size": 22.9}}}]}